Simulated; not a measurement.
{"formula": "La2MoO4(SeO3)2", "space_group": "P-1", "property": "effective masses", "method": {"name": "r²SCAN without spin–orbit coupling or phonons, as the bare bands' conductivity masses, averaged over each edge's carriers at 300 K", "program": "The DFT code and BoltzTraP2 26.3.1"}, "notes": ["A carrier's mass is the harmonic mean over directions.", "The distance to the next band is the least at one k-point, among the states within 0.1 eV of the edge.", "A density-of-states mass gives the effective density of states at 300 K, and can lie under the conductivity mass where a band isn't parabolic.", "Values are capped at 50 mₑ. A heavier mass is only rough, and the interpolation's noise can make it far too light.", "Coordinates of k are in the reciprocal axes of the conventional cell.", "The remaining notes are on the crystal's structure and ground state.", "In a wide-gap oxide of Ti, V, Nb, Ta, Mo or W, the gap in r²SCAN is typically 0 to 15% below the measured edge of absorption, by our tests."], "caution": "Some of these results are doubtful; see the notes after them.", "structure": {"cell": {"a": 5.432, "b": 7.011, "c": 12.896, "alpha": 85.46, "beta": 83.98, "gamma": 70.07}, "sites": [["La", "2i", 0.0827, 0.3857, 0.3525], ["La", "2i", 0.168, 0.1965, 0.0483], ["Mo", "2i", 0.3606, 0.7784, 0.4423], ["Se", "2i", 0.2631, 0.9273, 0.7774], ["Se", "2i", 0.3944, 0.6035, 0.1323], ["O", "2i", 0.1211, 0.7422, 0.7788], ["O", "2i", 0.147, 0.6283, 0.4681], ["O", "2i", 0.1528, 0.9917, 0.9032], ["O", "2i", 0.1757, 0.0214, 0.3953], ["O", "2i", 0.1818, 0.6636, 0.2387], ["O", "2i", 0.1892, 0.5585, 0.0472], ["O", "2i", 0.3646, 0.3397, 0.6436], ["O", "2i", 0.4167, 0.2141, 0.2043], ["O", "2i", 0.4319, 0.8291, 0.0825], ["O", "2i", 0.4728, 0.7869, 0.5646]], "relaxed_in": "r²SCAN", "starting_structure": "a guess, made by putting other elements into another crystal's structure, and relaxing or resizing it with learned potentials"}, "values": {"electron_mass_mₑ": 10, "electron_masses_by_direction_mₑ": {"at 13° from [110]": 5.3, "at 2° from [1−10]": 10, "normal to the ab plane": "over 50"}, "electron_density_of_states_mass_mₑ": 10, "effective_density_of_conduction_states_at_300_K_per_cm3": 8.2e+20, "conduction_bottom_at": "near k = (0.07, −0.25, 0.36)", "distance_to_the_next_conduction_band_eV": 0.01, "hole_mass_mₑ": 15, "hole_masses_by_direction_mₑ": {"at 14° from the normal to the ac plane": 6.4, "at 14° from a": 34, "normal to the ab plane": "over 50"}, "hole_density_of_states_mass_mₑ": 13, "effective_density_of_valence_states_at_300_K_per_cm3": 1.1e+21, "valence_top_at": "near k = (0.18, 0.08, −0.01)", "distance_to_the_next_valence_band_eV": 0.05}, "ground_state": {"method": "r²SCAN", "program": "dft", "energy_above_hull_meV_per_atom": 0, "magnetic_order": "none"}, "notes_on_the_results": {"notes": ["Electrons, whose edge lies at a point near k = (0.07, −0.25, 0.36): 5.34 mₑ at 13° from [110], 9.96 at 2° from [1−10] and 140 normal to the ab plane, with a harmonic mean of 10.2. Their density-of-states mass, with all bands and valleys, is 10.2 mₑ. At the edge's own wavevector, the next band lies 0.16 eV higher. Among the states within 0.1 eV of the edge, that vertical distance falls to about 0.01 eV.", "Holes, whose edge lies at a point near k = (0.18, 0.08, −0.01): 6.41 mₑ at 14° from the normal to the ac plane, 33.9 at 14° from a and 100 normal to the ab plane, with a harmonic mean of 15.4. Their density-of-states mass, with all bands and valleys, is 12.6 mₑ. At the edge's own wavevector, the next band lies 0.32 eV lower. Among the states within 0.1 eV of the edge, that vertical distance falls to about 0.05 eV."], "on_the_method": {"known_error": "We have no test on bands as narrow as its electrons' and holes', whose masses depend strongly on the functional, and whose real carriers often hop as small polarons."}}, "run_times": {"this_property": ["r²SCAN single point with band energies, 5 runs (30 atoms, 24 k-points): from 18 s (bands at 2 k-points) to 99 s (bands at 304 k-points) on 16 vCPUs, summing to 4.5 min.", "BoltzTraP2, band interpolation and Boltzmann transport (30 atoms, 6 bands, 335 irreducible k-points): 3 s on 4 vCPUs (AMD EPYC).", "Together these used 71 vCPU-minutes."]}}